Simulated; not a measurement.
{"material": "P6₃/mmc Ho(0001) on C2/m HgCdO₂(100)", "family": "metals on semiconductors and insulators", "design": {"substrate": "HgCdO2", "film": "Ho", "fit": 1}, "method": "One abrupt interface between two stoichiometric slabs in vacuum, at 0 K, with the film strained to the substrate. Indices are on the axes of each space group's standard setting. Each crystal was relaxed beforehand in r²SCAN+rVV10 in VASP. The learned potential PET-MAD ranked its faces and endings, and with D3 chose the arrangement, and but for magnetic metals and some other magnets set the film's thinning and inner displacements and each slab's far face, which DFT holds as they are. r²SCAN+rVV10 in our DFT code (PAW, 480 eV, dipole correction) relaxed up to 6 Å on each side of the interface, and the same atoms of each slab alone, for up to three pairs of endings. The values are those of the pair with the highest work of separation less the cost of its two cuts, which is the potential's less what the bare slabs gain in DFT. Band edges are those of the unstrained bulk crystals in HSE06, plus any spin–orbit shift from r²SCAN in VASP, lined up by the atoms' potentials in each slab's middle, and followed to the interface along any field there.", "check_against_measurements": {"summary": "The barriers were compared with published measurements on 249 pairs, whatever face was measured and with a pair's two barriers related by its measured gap, and were 0.45 eV off for electrons and 0.53 for holes (root mean square), with the largest misses on wide gaps. Their differences between two substrates under one metal beat predicting none, though for electrons only narrowly without the gaps of over 5 eV, but those between two metals on one substrate didn't: they were 0.44 eV off against 0.38, though 70% of those measured at 0.2 eV or more had the right sign. The works were compared with those of 62 pairs, mostly from liquid drops on ceramics or glass and then raised by 28% (the median by which the solid metals' calculated surface energies exceed their liquids' measured surface tensions), and were 0.76 J/m² too high on average, most of all on nitrides, SiC and diamond, and their differences were worse than predicting none (1.04 against 0.54 J/m²). The dipole is unchecked. Where two metals' barriers were calculated to differ by 0.65 eV or more, the measured difference was typically a third of that, so a ranking of metals is the calculation's, and may not hold in real contacts. The 25 electron barriers that were calculated at 0.6 eV or less, with 1.5 eV or more for holes, were 0.5 eV too low on average. About a fifth of the library was added after this comparison: most of its magnets, ordered alloys and semimetals, every crystal of over 24 atoms, and those with Pr, Nd or a noble gas. Eleven electron barriers with those metals, seven of them Cr's, were then 0.77 eV off, or 0.43 without Cr on BN, which was 2.2 eV too low. Three more were stopped unfinished.", "properties": {"electron barrier": {"bar": "missed, with an error in a change of substrate of 0.63 eV, against a bar of 0.40 and 1.31 for predicting no change", "least_change_taken_as_resolved": "0.65 eV"}, "hole barrier": {"bar": "missed, with an error in a change of substrate of 0.80 eV, against a bar of 0.40 and 1.71 for predicting no change", "least_change_taken_as_resolved": "0.8 eV"}}, "failed": {"a barrier's change between two metals on one substrate": "an error of 0.44 eV, against a bar of 0.40 and 0.38 for predicting no change", "work of separation": "an error in a change of 1.04 J/m², against a bar of 0.45 and 0.54 for predicting no change"}}, "known_limit": "Against measurements of liquid metals on crystals with a gap, this method's works of separation did worse than predicting no change. They are those of ideal, clean faces, and can be many times the measured ones, above all on diamond, SiC and nitrides. Where our DFT code holds a lanthanide's 4f shell in the core, it uses pslibrary's PAW files with an added f projector. That projector was set by agreement with VASP, so a repeat in VASP isn't wholly independent. Our DFT code often warns that a k-mesh, which is shifted off Γ, lacks the crystal's symmetry. For 107 bulk crystals with that warning, the HSE06 gaps were within 0.1 eV of VASP's. Its effect on the slabs is untested.", "warnings": ["The 4f electrons of Ho are held in the core, as for a trivalent atom, by pslibrary's PAW files with an added f projector that was set by agreement with VASP.", "Nothing tests how far the two crystals would react in time, or whether this interface could be grown. Other faces, endings or oxygen contents can give very different values."], "caution": "Some of these results are doubtful; see the notes after them.", "substrate": {"formula": "HgCdO2", "space_group": "C2/m", "lattice_lengths_A": [6.019, 3.463, 6.466], "face": "(100)", "cells_in_the_ending": 1, "outer_planes_before_relaxing": "O, HgCd at 0.7 Å, O at 1.4 Å, O at 2.9 Å", "on_the_relaxed_bare_face": "each element's outermost atom lies at a depth of 0.0 Å for O, 0.5 Å for Hg and 0.6 Å for Cd", "hse06_gap_eV": 1.85, "r2scan_rvv10_gap_without_spin_orbit_coupling_eV": 0.79, "spin_orbit_coupling_included": true, "bare_ionisation_energy_eV": 6.46, "bare_electron_affinity_eV": 4.61}, "film": {"formula": "Ho", "space_group": "P6_3/mmc", "lattice_lengths_A": [3.595, 3.595, 5.544], "face": "(0001)", "cells_in_the_ending": 1, "outer_planes_before_relaxing": "Ho, Ho at 2.8 Å", "note": "The lattice lengths are the unstrained crystal's, and the bare levels the strained film's.", "bare_work_function_eV": 3.36}, "fit": "2 cells of Ho(0001) on 1 of HgCdO₂(100), with [11-20] along [010], in 22.4 Å² and 42 atoms; the film is strained by +3.9% and −3.7% in the plane and +0.1% along its normal", "values": {"electron_barrier_eV": -0.03, "hole_barrier_eV": 1.88, "work_of_separation_J_per_m2": 4.68, "shortest_distance_across_A": 2.16, "interface_dipole_eV": -1.22}, "standard_errors": {"electron_barrier_eV": 0.2, "hole_barrier_eV": 0.2, "interface_dipole_eV": 0.2}, "definitions": {"electron_barrier_eV": "The substrate's conduction edge less the Fermi level.", "hole_barrier_eV": "The Fermi level less the substrate's valence edge.", "work_of_separation_J_per_m2": "The energy to part the interface into two relaxed slabs, with the film still strained.", "shortest_distance_across_A": "The shortest distance between an atom of the substrate and one of the film.", "interface_dipole_eV": "How far joining raises the film's levels against the substrate's, from where a common vacuum level puts them.", "standard_errors": "Rough allowances for tied endings, a field in a slab, charge in r²SCAN's bands or a semimetal's gap on the k-mesh. They aren't statistical, and leave out the method's own error."}, "search": ["the learned potential PET-MAD, with D3's dispersion, relaxed 32 placings, and has a work of separation of 4.57 J/m² for this one", "HgCdO₂ ends, before relaxing and in one cell of its face, in O, HgCd at 0.7 Å, O at 1.4 Å, O at 2.9 Å", "Ho ends, before relaxing and in one cell of its face, in Ho, Ho at 2.8 Å", "the potential has no spin, and was given Y in place of Ho"], "other_endings": [], "bonding": "shortest distance across 2.16 Å (Ho–O, the film's atom first); contacts within 1.17 times their covalent radii and 0.7 Å of both atoms' shortest: Ho–O 13.4 per nm² at 2.16 Å", "structure": {"cell_A": [[3.463, 0.0, 0.0], [0.0, 6.466, 0.0], [0.0, 0.0, 50.4]], "symbols": "O Hg Cd O O Hg Cd O O Hg Cd O O Hg Cd O O Hg Cd O O Hg Cd O O Hg Cd O O Hg Cd O Ho Ho Ho Ho Ho Ho Ho Ho Ho Ho", "substrate_atoms": 32, "positions_from_the_learned_potential_A": [[1.73, 3.6, 7.58], [1.73, 5.49, 8.1], [3.46, 2.37, 8.21], [1.73, 0.92, 8.65], [0.0, 2.71, 10.45], [0.0, 4.57, 11.07], [1.73, 1.33, 10.99], [3.46, 6.44, 11.66], [1.73, 1.89, 13.23], [1.73, 3.76, 13.91], [0.0, 0.53, 13.91], [1.73, 5.63, 14.6], [0.0, 1.14, 16.14], [0.0, 3.01, 16.83], [1.73, 6.24, 16.83], [0.0, 4.88, 17.51], [1.73, 0.39, 19.06], [1.73, 2.26, 19.74], [0.0, 5.49, 19.74], [1.73, 4.12, 20.43], [0.0, 6.1, 21.97], [0.0, 1.5, 22.66], [1.73, 4.74, 22.66], [0.0, 3.37, 23.34], [1.73, 5.3, 24.92], [1.73, 0.66, 25.63], [3.46, 3.96, 25.52], [1.73, 2.55, 26.25], [3.46, 4.67, 27.82], [0.0, 0.16, 28.94], [1.73, 3.44, 28.22], [1.74, 3.4, 30.53], [0.0, 2.24, 42.82], [1.74, 1.08, 40.07], [0.01, 2.24, 37.19], [1.74, 1.1, 34.28], [0.01, 2.29, 31.15], [1.74, 5.47, 42.82], [0.0, 4.32, 40.07], [1.74, 5.47, 37.19], [0.01, 4.34, 34.34], [1.74, 5.39, 31.43]], "relaxed_positions_A": [[1.73, 3.6, 7.58], [1.73, 5.49, 8.1], [3.46, 2.37, 8.21], [1.73, 0.92, 8.65], [0.0, 2.71, 10.45], [0.0, 4.57, 11.07], [1.73, 1.33, 10.99], [3.46, 6.44, 11.66], [1.73, 1.89, 13.23], [1.73, 3.76, 13.91], [0.0, 0.53, 13.91], [1.73, 5.63, 14.6], [0.0, 1.14, 16.14], [0.0, 3.01, 16.83], [1.73, 6.24, 16.83], [0.0, 4.88, 17.51], [1.73, 0.39, 19.06], [1.73, 2.26, 19.74], [0.0, 5.49, 19.74], [1.73, 4.12, 20.43], [0.0, 6.1, 21.97], [0.0, 1.5, 22.66], [1.73, 4.74, 22.66], [0.0, 3.37, 23.34], [1.73, 5.31, 24.9], [1.73, 0.67, 25.64], [3.46, 3.98, 25.53], [1.73, 2.56, 26.26], [3.46, 4.72, 27.76], [0.0, 0.09, 29.08], [1.73, 3.5, 28.22], [1.74, 3.48, 30.52], [0.0, 2.28, 42.63], [1.74, 1.12, 39.88], [0.01, 2.27, 37.0], [1.74, 1.1, 34.22], [0.0, 2.32, 31.1], [1.74, 5.51, 42.63], [0.0, 4.36, 39.88], [1.74, 5.51, 37.0], [0.01, 4.33, 34.28], [1.74, 5.42, 31.46]], "largest_force_eV_per_A": 0.05}, "notes_on_the_results": {"warnings": ["The Fermi level has reached r²SCAN's own conduction band, whose carriers hold it back, so the barriers are less sure. The edges are read just behind the relaxed atoms.", "A negative barrier's size isn't reliable, since the edges were corrected after the charge had settled, and the k-mesh misses the band's extremum. It means that there is little or no barrier, and that the other is about the gap.", "The joined cell has rearranged, moving an atom of O in HgCdO₂ by 2.7 Å, and another search could end elsewhere.", "The crystals have begun to react or mix, and the values include that. These atoms have lost at least half of their shortest bonds to their own crystal, and are bonded to the other: 1 Hg of HgCdO₂ (from O to Ho) and 1 O of HgCdO₂ (from Hg to Ho)."]}, "run_times": ["structure search with the learned potential PET-MAD and D3 (42 atoms): 122 s on 16 vCPUs (AMD EPYC).", "r²SCAN+rVV10 potentials and edges of a bulk crystal in our DFT code (4 atoms): 4 s on 16 vCPUs (AMD EPYC).", "HSE06 band edges of a bulk crystal in our DFT code (4 atoms): 6 s on 16 vCPUs (AMD EPYC).", "r²SCAN+rVV10 relaxation of a slab in our DFT code, 3 runs (10 to 42 atoms): 28 to 453 s each on 16 vCPUs (AMD EPYC, Intel Xeon).", "r²SCAN+rVV10 single point of a slab in our DFT code, 3 runs (10 to 42 atoms): 22 to 111 s each on 16 vCPUs (AMD EPYC, Intel Xeon)."]}